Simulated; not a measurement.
{"series": "Pairs of N on a site of O with a defect on a site of Ge in quartz-type GeO2, at the charge +1", "what_changes": "the partner", "about": "These values are gathered from the members' own records, and the series may have further members that aren't given here. A pair of members is compared in the methods that have both. The methods disagree on it if two put it in opposite orders, each by more than any stated margin, and it's otherwise too close to tell if one is within that margin. Signs are counted likewise. A percentage is null where the mean size is within the margin. Agreement between methods doesn't show that they're right.", "quantities": [{"quantity": "the relaxation volume with the Fermi level tied to the conduction band's edge, in Å³", "methods_and_checks": ["Plane-wave PAW DFT, from supercells' stresses, with each method on its own lattice. Against measurements, and as a share of their mean size, HSE06 missed the volumes of 12 dopants in Si, Ge, GaAs and diamond by 20% on average, the pressure shifts of 16 levels in Si, Ge, GaAs and InP by 19%, and the traceless dipoles of 6 defects in Si and diamond by 26%, with every clear sign right. Most of those levels' shifts are largely the band's own. No other host was checked, and so no oxide or nitride."], "members": [{"member": "Al on a site of Ge", "note": "This volume probably depends on the supercell.", "HSE06": 3.5, "DD-r²SCAN": 4.1, "r²SCAN": 5.6}, {"member": "Hf on a site of Ge", "HSE06": 21.1, "DD-r²SCAN": 20.2, "r²SCAN": 17.7}, {"member": "P on a site of Ge", "note": "In the search this pair lay above its separated parts at every Fermi level, so it isn't bound, and would last only while they can't move.", "HSE06": -1.3, "DD-r²SCAN": -1.1, "r²SCAN": -1.8}], "agreement": {"margin": 0.7, "all methods": {"on_each_member's_sign": {"agree": 3, "disagree": 0}, "on_each_pair's_order": {"agree": 3, "disagree": 0}}, "DD-r²SCAN against HSE06": {"on_each_member's_sign": {"agree": 3, "disagree": 0}, "on_each_pair's_order": {"agree": 3, "disagree": 0}, "mean_difference": -0.0333, "mean_absolute_difference_as_percent_of_the_mean_size": 6.6, "mean_absolute_difference_in_changes_between_members_as_percent_of_their_mean_size": 6.7}, "r²SCAN against HSE06": {"on_each_member's_sign": {"agree": 3, "disagree": 0}, "on_each_pair's_order": {"agree": 3, "disagree": 0}, "mean_difference": -0.6, "mean_absolute_difference_as_percent_of_the_mean_size": 23.2, "mean_absolute_difference_in_changes_between_members_as_percent_of_their_mean_size": 24.6}}}]}